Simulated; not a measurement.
{"material": "Fm-3m PbS(110) on Pca2₁ ZrO₂(110)", "family": "junctions of semiconductors and insulators", "design": {"substrate": "ZrO2 Pca2_1", "film": "PbS", "fit": 1}, "method": "One abrupt interface between two stoichiometric slabs in vacuum, at 0 K, with the film strained to the substrate. Indices are on the axes of each space group's standard setting. Each crystal was relaxed beforehand in r²SCAN+rVV10 in VASP. The learned potential PET-MAD ranked its faces and endings, and with D3 chose the arrangement, and but for magnetic metals and some other magnets set the film's thinning and inner displacements and each slab's far face, which DFT holds as they are. r²SCAN+rVV10 in our DFT code (PAW, 480 eV, dipole correction) relaxed up to 6 Å on each side of the interface, and the same atoms of each slab alone, for up to three pairs of endings. The values are those of the pair with the highest work of separation less the cost of its two cuts, which is the potential's less what the bare slabs gain in DFT. Band edges are those of the unstrained bulk crystals in HSE06, plus any spin–orbit shift, lined up by the atoms' potentials in each slab's middle, and followed to the interface along any field there. The spin–orbit shifts of PbS are HSE06's own, on that build. They're how far the whole zone's edges move, against the mean potential, when the coupling is turned on. The spin–orbit shifts of ZrO₂ are from r²SCAN in VASP.", "check_against_measurements": {"summary": "The valence offsets were compared with published measurements on 103 pairs, whatever face was measured, and the conduction offsets on 40, many of them derived from measured gaps. They were 0.91 and 0.93 eV off (root mean square). Half of the valence offsets were within 0.38 eV, but 19 missed by over 1 eV, and the worst by 3.9 eV. Sorted afterwards, those with a face that is said to be made neutral by a partly filled plane, or with a warning of a field, did no better than predicting no change, and those with a gap of over 6 eV were about 1.2 eV off. The work and the dipole are unchecked. About a fifth of the library was added after this comparison: most of its magnets, ordered alloys and semimetals, every crystal of over 24 atoms, and those with Pr, Nd or a noble gas.", "properties": {"valence offset": {"bar": "missed, with a mean error in a change of 0.92 eV, against a bar of 0.35 and 1.76 for predicting no change", "least_change_taken_as_resolved": "0.95 eV"}, "conduction offset": {"bar": "missed, with a mean error in a change of 0.70 eV, against a bar of 0.35 and 1.42 for predicting no change", "least_change_taken_as_resolved": "0.95 eV"}}}, "known_limit": "Our DFT code often warns that a k-mesh, which is shifted off Γ, lacks the crystal's symmetry. For 107 bulk crystals with that warning, the HSE06 gaps were within 0.1 eV of VASP's. Its effect on the slabs is untested.", "warnings": ["Nothing tests how far the two crystals would react in time, or whether this interface could be grown. Other faces, endings or oxygen contents can give very different values."], "caution": "Some of these results are doubtful; see the notes after them.", "substrate": {"formula": "ZrO2", "space_group": "Pca2_1", "lattice_lengths_A": [5.272, 5.064, 5.085], "face": "(110)", "cells_in_the_ending": 1, "outer_planes_before_relaxing": "ZrO₃, Zr at 0.4 Å, O at 0.9 Å, O at 1.3 Å", "on_the_relaxed_bare_face": "each element's outermost atom lies at a depth of 0.0 Å for O and 0.4 Å for Zr", "hse06_gap_eV": 5.5, "r2scan_rvv10_gap_without_spin_orbit_coupling_eV": 4.39, "spin_orbit_coupling_included": true, "bare_ionisation_energy_eV": 6.95, "bare_electron_affinity_eV": 1.45}, "film": {"formula": "PbS", "space_group": "Fm-3m", "lattice_lengths_A": [5.944, 5.944, 5.944], "face": "(110)", "cells_in_the_ending": 1, "outer_planes_before_relaxing": "PbS, PbS at 2.1 Å", "on_the_relaxed_bare_face": "each element's outermost atom lies at a depth of 0.0 Å for Pb and 0.1 Å for S", "note": "The lattice lengths are the unstrained crystal's, and the bare levels the strained film's.", "hse06_gap_eV": 0.3, "r2scan_rvv10_gap_without_spin_orbit_coupling_eV": 0.59, "spin_orbit_coupling_included": true, "bare_ionisation_energy_eV": 4.57, "bare_electron_affinity_eV": 4.27}, "fit": "3 cells of PbS(110) on 2 of ZrO₂(110), with [1-1-2] along [1-10], in 74.3 Å² and 186 atoms; the film is strained by +0.4% and −1.2% in the plane and +0.6% along its normal", "values": {"valence_offset_eV": 2.88, "conduction_offset_eV": -2.32, "work_of_separation_J_per_m2": 0.89, "shortest_distance_across_A": 2.32, "interface_dipole_eV": 0.5, "alignment": "straddling (type I), with the lower conduction edge in PbS and the higher valence edge in PbS"}, "standard_errors": {}, "definitions": {"valence_offset_eV": "The film's valence edge less the substrate's.", "conduction_offset_eV": "The film's conduction edge less the substrate's.", "work_of_separation_J_per_m2": "The energy to part the interface into two relaxed slabs, with the film still strained.", "shortest_distance_across_A": "The shortest distance between an atom of the substrate and one of the film.", "interface_dipole_eV": "How far joining raises the film's levels against the substrate's, from where a common vacuum level puts them."}, "search": ["the learned potential PET-MAD, with D3's dispersion, relaxed 32 placings of 2 pairs of endings, and has a work of separation of 0.93 J/m² for this one", "ZrO₂ ends, before relaxing and in one cell of its face, in ZrO₃, Zr at 0.4 Å, O at 0.9 Å, O at 1.3 Å", "PbS ends, before relaxing and in one cell of its face, in PbS, PbS at 2.1 Å"], "other_endings": ["in the same DFT with ZrO₂ ending in O, Zr₂O at 0.6 Å, O₂ at 0.9 Å, ZrO₃ at 2.4 Å, which ranks 0.19 J/m² behind: valence offset +3.17 eV, conduction offset −2.03 eV, dipole +0.69 eV and work of separation 0.85 J/m², with a bare ionisation energy of 7.05 eV for ZrO₂ and Pb–O nearest across (its joined cell's furthest atom, of Pb, moved 0.65 Å)"], "bonding": "shortest distance across 2.32 Å (Pb–O, the film's atom first); contacts within 1.17 times their covalent radii and 0.7 Å of both atoms' shortest: Pb–O 1.3 per nm² at 2.32 Å, S–Zr 2.7 per nm² at 2.59–2.72 Å, Pb–Zr 1.3 per nm² at 3.15 Å", "structure": {"cell_A": [[0.0, 7.31, 0.0], [-10.171, 0.0, 0.0], [0.0, 0.0, 53.76]], "symbols": "O O O Zr Zr O O Zr Zr O O O O O O Zr Zr O O Zr Zr O O O O O O Zr Zr O O Zr Zr O O O O O O Zr Zr O O Zr Zr O O O O O O Zr Zr O O Zr Zr O O O O O O Zr Zr O O Zr Zr O O O O O O Zr Zr O O Zr Zr O O O O O O Zr Zr O O Zr Zr O O O O O O Zr Zr O O Zr Zr O O O O O O Zr Zr O O Zr Zr O O O Pb S Pb S Pb S Pb S Pb S Pb S Pb S Pb S Pb S Pb S Pb S Pb S Pb S Pb S Pb S Pb S Pb S Pb S Pb S Pb S Pb S Pb S Pb S Pb S Pb S Pb S Pb S Pb S Pb S Pb S Pb S Pb S Pb S", "substrate_atoms": 120, "positions_from_the_learned_potential_A": [[-3.87, 3.36, 6.86], [-1.64, 0.46, 6.9], [-1.23, 3.26, 7.07], [-5.05, 4.95, 7.31], [-5.15, 1.58, 7.35], [-4.23, 6.87, 7.41], [-1.77, 5.37, 8.23], [-2.53, 3.38, 8.65], [-2.52, 7.21, 8.66], [-3.81, 1.69, 8.97], [-4.31, 4.56, 9.09], [-1.24, 1.62, 9.09], [-3.82, 6.86, 10.47], [-1.82, 3.97, 10.52], [-1.27, 6.76, 10.63], [-5.06, 1.26, 10.78], [-5.1, 5.09, 10.93], [-4.37, 3.1, 11.38], [-1.83, 1.59, 11.83], [-2.53, 6.93, 12.34], [-2.53, 3.4, 12.47], [-3.81, 5.25, 12.6], [-4.38, 0.7, 12.69], [-1.27, 5.11, 12.72], [-3.81, 3.08, 14.14], [-1.83, 0.18, 14.17], [-1.27, 2.94, 14.27], [-5.08, 4.8, 14.4], [-5.08, 1.26, 14.52], [-4.38, 6.6, 15.03], [-1.83, 5.1, 15.48], [-2.53, 3.13, 16.0], [-2.53, 6.9, 16.12], [-3.81, 1.45, 16.25], [-4.38, 4.2, 16.34], [-1.27, 1.31, 16.38], [-3.81, 6.58, 17.79], [-1.83, 3.69, 17.83], [-1.27, 6.45, 17.92], [-5.08, 0.99, 18.05], [-5.08, 4.77, 18.17], [-4.38, 2.8, 18.68], [-1.83, 1.28, 19.13], [-2.55, 6.62, 19.62], [-2.53, 3.11, 19.7], [-3.82, 4.95, 19.9], [-4.37, 0.39, 20.01], [-1.27, 4.84, 20.05], [-3.82, 2.73, 21.36], [-1.77, 7.13, 21.45], [-1.27, 2.7, 21.46], [-5.09, 4.48, 21.84], [-5.09, 0.96, 21.83], [-4.3, 6.29, 22.36], [-1.71, 4.77, 23.01], [-2.64, 2.83, 23.07], [-2.51, 6.72, 23.33], [-3.81, 1.12, 23.47], [-4.29, 3.82, 23.57], [-1.34, 1.15, 23.6], [-8.96, 3.36, 6.86], [-6.73, 0.46, 6.9], [-6.32, 3.26, 7.07], [-10.13, 4.95, 7.31], [-0.07, 1.58, 7.35], [-9.32, 6.87, 7.41], [-6.86, 5.37, 8.23], [-7.62, 3.38, 8.65], [-7.6, 7.21, 8.66], [-8.89, 1.69, 8.97], [-9.4, 4.56, 9.09], [-6.33, 1.62, 9.09], [-8.91, 6.86, 10.47], [-6.91, 3.97, 10.52], [-6.36, 6.76, 10.63], [-10.14, 1.26, 10.78], [-0.02, 5.09, 10.93], [-9.46, 3.1, 11.38], [-6.92, 1.59, 11.83], [-7.62, 6.93, 12.34], [-7.62, 3.4, 12.47], [-8.9, 5.25, 12.6], [-9.46, 0.7, 12.69], [-6.36, 5.11, 12.72], [-8.9, 3.08, 14.14], [-6.92, 0.18, 14.17], [-6.36, 2.94, 14.27], [-10.16, 4.8, 14.4], [-10.16, 1.26, 14.52], [-9.46, 6.6, 15.03], [-6.92, 5.1, 15.48], [-7.62, 3.13, 16.0], [-7.62, 6.9, 16.12], [-8.9, 1.45, 16.25], [-9.46, 4.2, 16.34], [-6.36, 1.31, 16.38], [-8.9, 6.58, 17.79], [-6.92, 3.69, 17.83], [-6.36, 6.45, 17.92], [-10.16, 0.99, 18.05], [-10.16, 4.77, 18.17], [-9.46, 2.8, 18.68], [-6.89, 1.3, 19.17], [-7.63, 6.61, 19.58], [-7.63, 3.11, 19.79], [-8.91, 4.98, 19.89], [-9.4, 0.45, 20.02], [-6.37, 4.8, 20.06], [-8.89, 2.93, 21.5], [-6.84, 7.12, 21.44], [-6.38, 2.63, 21.66], [-0.02, 4.52, 21.73], [-0.02, 1.04, 21.82], [-9.48, 6.3, 22.37], [-6.87, 4.83, 23.0], [-7.61, 2.83, 23.4], [-7.66, 6.73, 23.2], [-8.8, 1.17, 23.28], [-9.3, 3.85, 23.92], [-6.38, 0.9, 23.8], [-4.73, 1.06, 46.9], [-6.26, 3.24, 46.82], [-4.64, 4.57, 44.97], [-2.93, 2.12, 45.03], [-4.63, 0.89, 42.66], [-6.37, 3.39, 42.64], [-4.65, 4.57, 40.63], [-2.95, 2.13, 40.63], [-4.65, 0.92, 38.52], [-6.34, 3.35, 38.52], [-4.65, 4.57, 36.41], [-2.95, 2.13, 36.41], [-4.65, 0.92, 34.29], [-6.34, 3.35, 34.29], [-4.65, 4.57, 32.18], [-2.95, 2.13, 32.18], [-4.58, 0.95, 30.01], [-6.25, 3.44, 30.13], [-4.52, 4.59, 27.79], [-2.95, 2.16, 27.98], [-4.84, 1.05, 25.69], [-6.62, 3.31, 25.93], [-1.34, 3.5, 46.9], [-2.87, 5.68, 46.82], [-1.25, 7.01, 44.97], [-9.71, 4.55, 45.03], [-1.24, 3.33, 42.66], [-2.98, 5.83, 42.64], [-1.26, 7.01, 40.63], [-9.73, 4.57, 40.63], [-1.26, 3.35, 38.52], [-2.95, 5.79, 38.52], [-1.26, 7.01, 36.41], [-9.73, 4.57, 36.41], [-1.26, 3.35, 34.29], [-2.95, 5.79, 34.29], [-1.26, 7.01, 32.18], [-9.73, 4.57, 32.18], [-1.33, 3.31, 30.06], [-3.03, 5.75, 30.06], [-1.31, 7.1, 27.85], [-9.69, 4.55, 27.77], [-0.6, 3.13, 25.52], [-2.97, 6.09, 25.82], [-8.12, 5.93, 46.9], [-9.65, 0.8, 46.82], [-8.04, 2.13, 44.97], [-6.32, 6.99, 45.03], [-8.02, 5.76, 42.66], [-9.76, 0.95, 42.64], [-8.04, 2.13, 40.63], [-6.34, 7.01, 40.63], [-8.04, 5.79, 38.52], [-9.73, 0.92, 38.52], [-8.04, 2.13, 36.41], [-6.34, 7.01, 36.41], [-8.04, 5.79, 34.29], [-9.73, 0.92, 34.29], [-8.04, 2.13, 32.18], [-6.34, 7.01, 32.18], [-7.99, 5.78, 30.16], [-9.77, 0.91, 30.21], [-8.01, 2.05, 28.07], [-6.37, 6.91, 27.9], [-7.99, 5.62, 26.11], [-9.58, 0.88, 26.2]], "relaxed_positions_A": [[-3.87, 3.36, 6.86], [-1.64, 0.46, 6.9], [-1.23, 3.26, 7.07], [-5.05, 4.95, 7.31], [-5.15, 1.58, 7.35], [-4.23, 6.87, 7.41], [-1.77, 5.37, 8.23], [-2.53, 3.38, 8.65], [-2.52, 7.21, 8.66], [-3.81, 1.69, 8.97], [-4.31, 4.56, 9.09], [-1.24, 1.62, 9.09], [-3.82, 6.86, 10.47], [-1.82, 3.97, 10.52], [-1.27, 6.76, 10.63], [-5.06, 1.26, 10.78], [-5.1, 5.09, 10.93], [-4.37, 3.1, 11.38], [-1.83, 1.59, 11.83], [-2.53, 6.93, 12.34], [-2.53, 3.4, 12.47], [-3.81, 5.25, 12.6], [-4.38, 0.7, 12.69], [-1.27, 5.11, 12.72], [-3.81, 3.08, 14.14], [-1.83, 0.18, 14.17], [-1.27, 2.94, 14.27], [-5.08, 4.8, 14.4], [-5.08, 1.26, 14.52], [-4.38, 6.6, 15.03], [-1.83, 5.1, 15.48], [-2.53, 3.13, 16.0], [-2.53, 6.9, 16.12], [-3.81, 1.45, 16.25], [-4.38, 4.2, 16.34], [-1.27, 1.31, 16.38], [-3.81, 6.58, 17.79], [-1.83, 3.69, 17.83], [-1.27, 6.45, 17.92], [-5.08, 0.99, 18.05], [-5.08, 4.77, 18.17], [-4.38, 2.8, 18.68], [-1.83, 1.29, 19.13], [-2.55, 6.62, 19.64], [-2.53, 3.12, 19.72], [-3.81, 4.95, 19.89], [-4.37, 0.39, 20.01], [-1.26, 4.83, 20.04], [-3.82, 2.73, 21.36], [-1.77, 7.12, 21.45], [-1.28, 2.69, 21.46], [-5.1, 4.48, 21.85], [-5.09, 0.96, 21.85], [-4.3, 6.29, 22.36], [-1.71, 4.78, 23.0], [-2.64, 2.82, 23.09], [-2.52, 6.71, 23.36], [-3.8, 1.13, 23.47], [-4.29, 3.82, 23.57], [-1.33, 1.13, 23.6], [-8.96, 3.36, 6.86], [-6.73, 0.46, 6.9], [-6.32, 3.26, 7.07], [-10.13, 4.95, 7.31], [-0.07, 1.58, 7.35], [-9.32, 6.87, 7.41], [-6.86, 5.37, 8.23], [-7.62, 3.38, 8.65], [-7.6, 7.21, 8.66], [-8.89, 1.69, 8.97], [-9.4, 4.56, 9.09], [-6.33, 1.62, 9.09], [-8.91, 6.86, 10.47], [-6.91, 3.97, 10.52], [-6.36, 6.76, 10.63], [-10.14, 1.26, 10.78], [-0.02, 5.09, 10.93], [-9.46, 3.1, 11.38], [-6.92, 1.59, 11.83], [-7.62, 6.93, 12.34], [-7.62, 3.4, 12.47], [-8.9, 5.25, 12.6], [-9.46, 0.7, 12.69], [-6.36, 5.11, 12.72], [-8.9, 3.08, 14.14], [-6.92, 0.18, 14.17], [-6.36, 2.94, 14.27], [-10.16, 4.8, 14.4], [-10.16, 1.26, 14.52], [-9.46, 6.6, 15.03], [-6.92, 5.1, 15.48], [-7.62, 3.13, 16.0], [-7.62, 6.9, 16.12], [-8.9, 1.45, 16.25], [-9.46, 4.2, 16.34], [-6.36, 1.31, 16.38], [-8.9, 6.58, 17.79], [-6.92, 3.69, 17.83], [-6.36, 6.45, 17.92], [-10.16, 0.99, 18.05], [-10.16, 4.77, 18.17], [-9.46, 2.8, 18.68], [-6.9, 1.3, 19.16], [-7.63, 6.61, 19.59], [-7.63, 3.11, 19.8], [-8.91, 4.98, 19.88], [-9.41, 0.44, 20.01], [-6.37, 4.79, 20.05], [-8.9, 2.91, 21.49], [-6.84, 7.11, 21.43], [-6.38, 2.62, 21.66], [-0.02, 4.51, 21.76], [-0.02, 1.03, 21.83], [-9.47, 6.3, 22.35], [-6.87, 4.82, 22.99], [-7.62, 2.83, 23.42], [-7.65, 6.73, 23.21], [-8.8, 1.16, 23.28], [-9.34, 3.84, 23.88], [-6.37, 0.9, 23.78], [-4.74, 1.06, 46.91], [-6.27, 3.24, 46.84], [-4.66, 4.58, 44.98], [-2.94, 2.12, 45.05], [-4.64, 0.89, 42.67], [-6.38, 3.39, 42.65], [-4.66, 4.58, 40.65], [-2.96, 2.14, 40.65], [-4.66, 0.92, 38.53], [-6.35, 3.36, 38.53], [-4.66, 4.58, 36.42], [-2.96, 2.14, 36.42], [-4.66, 0.92, 34.31], [-6.35, 3.36, 34.31], [-4.66, 4.58, 32.19], [-2.96, 2.14, 32.19], [-4.59, 0.96, 30.06], [-6.26, 3.45, 30.13], [-4.53, 4.57, 27.85], [-2.97, 2.17, 27.96], [-4.82, 1.04, 25.76], [-6.64, 3.31, 25.92], [-1.35, 3.5, 46.91], [-2.88, 5.68, 46.84], [-1.27, 7.01, 44.98], [-9.72, 4.56, 45.05], [-1.25, 3.33, 42.67], [-2.99, 5.83, 42.65], [-1.27, 7.01, 40.65], [-9.74, 4.58, 40.65], [-1.27, 3.36, 38.53], [-2.96, 5.79, 38.53], [-1.27, 7.01, 36.42], [-9.74, 4.58, 36.42], [-1.27, 3.36, 34.31], [-2.96, 5.79, 34.31], [-1.27, 7.01, 32.19], [-9.74, 4.58, 32.19], [-1.32, 3.3, 30.09], [-3.04, 5.76, 30.07], [-1.32, 7.11, 27.87], [-9.72, 4.55, 27.76], [-0.62, 3.15, 25.55], [-2.98, 6.09, 25.82], [-8.13, 5.94, 46.91], [-9.67, 0.81, 46.84], [-8.05, 2.14, 44.98], [-6.33, 6.99, 45.05], [-8.03, 5.77, 42.67], [-9.77, 0.96, 42.65], [-8.05, 2.14, 40.65], [-6.35, 7.01, 40.65], [-8.05, 5.79, 38.53], [-9.74, 0.92, 38.53], [-8.05, 2.14, 36.42], [-6.35, 7.01, 36.42], [-8.05, 5.79, 34.31], [-9.74, 0.92, 34.31], [-8.05, 2.14, 32.19], [-6.35, 7.01, 32.19], [-8.0, 5.78, 30.2], [-9.78, 0.92, 30.21], [-8.02, 2.06, 28.08], [-6.38, 6.91, 27.92], [-7.97, 5.65, 26.15], [-9.61, 0.9, 26.2]], "largest_force_eV_per_A": 0.052}, "notes_on_the_results": {"warnings": ["Spin–orbit coupling may close or invert PbS's gap, so its edges may be out by a few tenths of an eV.", "The comparison with measurements had no search of the whole zone, and took every spin–orbit shift from r²SCAN, so it doesn't test how the edges of PbS are found here."]}, "run_times": ["structure search with the learned potential PET-MAD and D3 (186 atoms): 358 s on 16 vCPUs (AMD EPYC).", "r²SCAN+rVV10 potentials and edges of a bulk crystal in our DFT code, 2 runs (2 to 12 atoms): 5 to 8 s each on 16 vCPUs (AMD EPYC, Intel Xeon).", "HSE06 band edges of a bulk crystal in our DFT code, 2 runs (2 to 12 atoms): 8 s each on 16 vCPUs (AMD EPYC).", "r²SCAN+rVV10 relaxation of a slab in our DFT code, 5 runs (66 to 186 atoms): 35 to 523 s each on 16 vCPUs (AMD EPYC, Intel Xeon).", "r²SCAN+rVV10 single point of a slab in our DFT code, 5 runs (66 to 186 atoms): 37 to 268 s each on 16 vCPUs (AMD EPYC).", "HSE06 band edges of ZrO₂, at listed points and over the zone, in our DFT code (12 atoms): 14 s on 16 vCPUs (AMD EPYC).", "HSE06 band edges of PbS, at listed points and over the zone, in our DFT code (2 atoms): 9 s on 16 vCPUs (AMD EPYC).", "HSE06 band edges of PbS over the zone, without and with spin–orbit coupling, each started from r²SCAN, in our DFT code (2 atoms): 54 s on 16 vCPUs (Intel Xeon)."]}